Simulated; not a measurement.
{"formula": "Nb3O8", "space_group": "Pmma", "property": "magnetic ground state among collinear orders", "method": {"name": "r²SCAN", "program": "dft", "known_error": "On oxides and halides that come out as metals without a U in our tests, it told rightly whether a magnet has a net moment or is an antiferromagnet in 25 of 44, and gave moments to 32 of 38 that have no magnetic order. Its competing phases and elements may have used one too. Put on one zero, their energies agreed within 0.13 meV per atom in nine of ten, but about one magnetic run in fifty ended in another state."}, "notes": ["The moments are spins alone, and a site's is that within a sphere whose radius is about 0.4 of its atom's shortest bond.", "A label such as Nb2 counts that element's sites, in the structure's order.", "Without a U, r²SCAN can turn an insulating oxide or halide with moments into a metal.", "r²SCAN can give a metal moments that are too large, or that the real one lacks, and can choose the wrong order."], "caution": "Some of these results are doubtful; see the notes after them.", "structure": {"cell": {"a": 16.884, "b": 3.88, "c": 9.056}, "sites": [["Nb", "2e", 0.25, 0, 0.06], ["Nb", "2e", 0.25, 0, 0.6887], ["Nb", "4i", 0.059, 0, 0.8173], ["Nb", "4i", 0.1292, 0, 0.4008], ["O", "2a", 0, 0, 0], ["O", "2e", 0.25, 0, 0.4614], ["O", "2f", 0.25, 0.5, 0.0425], ["O", "2f", 0.25, 0.5, 0.6976], ["O", "4i", 0.0217, 0, 0.3299], ["O", "4i", 0.1326, 0, 0.6233], ["O", "4i", 0.1681, 0, 0.2018], ["O", "4i", 0.1749, 0, 0.8787], ["O", "4j", 0.066, 0.5, 0.8206], ["O", "4j", 0.1257, 0.5, 0.4169]], "relaxed_in": "r²SCAN", "starting_structure": "a guess, made by putting other elements into another crystal's structure, and relaxing or resizing it with learned potentials"}, "values": {"magnetic_order": "ferromagnetic", "kind_of_order_is_decided_in_this_method": false, "net_moment_μB_per_formula_unit": 1.0, "magnetisation_T": 0.079, "site_moments_μB": {"Nb2": -0.03, "O1": 0.07, "O2": 0.08, "O3": 0.2, "O4": 0.12, "O5": 0.09, "O6": 0.16, "O7": 0.06, "O8": 0.18, "O9": 0.18, "O10": 0.19}, "spin_polarisation_at_fermi_level_percent": -92, "whole_band_gap_of_the_insulating_spin_eV": 2.6, "list_of_orders": [{"order": "parallel spins", "energy_meV_per_magnetic_atom": 0}, {"order": "spins opposed in none of the O6–O8 pairs at 2.42 Å, all of the O10–O9 pairs at 3.89 Å and all of the O10–O10 pairs at 4.50 Å (0.2 μB on only 7/9 of the O)", "energy_meV_per_magnetic_atom": 2.0}, {"order": "spins opposed in all of the O6–O8 pairs at 2.42 Å and all of the O10–O10 pairs at 4.50 Å (0.2 μB on only 2/3 of the O)", "energy_meV_per_magnetic_atom": 3.0}]}, "ground_state": {"method": "r²SCAN", "program": "dft", "energy_above_hull_meV_per_atom": 113}, "notes_on_the_results": {"notes": ["By their coarse meshes of k-points, the list's energies can be several meV off.", "The polarisation is averaged over about 0.1 eV, and is negative since it favours the minority spin.", "The magnetic order is undecided, since the lowest states are too close to rank with confidence. One of them has opposed spins and no net moment, and the values are for another.", "This is the lowest state found from 15 collinear starts. The list's distances and energies, per magnetic atom, are from rougher runs with fewer k-points, on the structure relaxed from parallel spins. With the two compared states relaxed and with the full k-points, the best other state lies 1.5 meV per magnetic atom higher. The list leaves out further states, from +3.0 up. The atoms that count as magnetic here are 5/8 of the O.", "The ground state's Fermi level lies about 0.5 eV below a gap of about 1.9 eV, with 4 holes between them for every 44 atoms. It is a half-metal, with its gap in the majority spin. The polarisation's average reaches an edge of that gap, so the polarisation isn't a half-metal's 100% in the other spin, and the crystal may only be near one."]}}